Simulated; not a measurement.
{"property": "nucleation of a metal on a surface: a small cluster, flat against heaped", "metal": "Sn", "atoms": 3, "substrate": "Ta(110)", "series": ["Sn clusters on Ta(110), by the number of atoms", "Clusters of 3 atoms on Ta(110), by the metal", "Clusters of 3 Sn atoms, by the substrate"], "slab": "The slab was cut from the bulk crystal, and its lowest 48 atoms are held. Its cell has 96 atoms.", "method": "Plane-wave PAW DFT, with a dipole correction, a 3×3 k-mesh and 0.15 eV of Gaussian smearing, from which the energies are extrapolated to none. r²SCAN+rVV10 (cutoff 450 eV) chose the structures. RPBE (420 eV) and PBEsol (420 eV) relaxed those again wherever they give a value, with no wider search. Each of these has its own lattice constant. In the DFT code each final energy had a search for lower electronic states with collinear spins, which doesn't try every magnetic order. There is no spin–orbit, zero-point or thermal term, and no vibrations were calculated. The free atom is in each method's lowest state, which needn't be the real atom's.", "search": "The learned potentials PET-MAD-S v1.6.0 and PET-OMat-S v1.0.0 (with D3) relaxed 200 random, grown and altered starts, and any that split or came within 4.3 Å of its periodic image was dropped. r²SCAN+rVV10 at 450 eV on a 2×2 k-mesh shifted off Γ began to relax 8 of their low structures, and went on with 4, of which 2 had the full settings. A potential also chose some of the relaxations' steps, but every structure here ends on DFT's own forces (at most 0.06 eV/Å, or 0.08 in the other relaxed methods).", "definitions": "A cluster is heaped if an atom sits on top of others, or stands over 1.2 Å above one and clearly further from the slab, so an upright one counts. Any other is called flat, and can be tilted, puckered or even three-dimensional. Either may be a saddle. One under which a bond of the slab has parted counts apart, as reacted. Reactions, alloying and defects weren't searched for. But for their difference, the energies are of the lower of flat and heaped, and a positive binding is a gain.", "known_errors": "This method missed our own marks against measurements. In r²SCAN+rVV10, dimers' binding on metals had a median error of 47% (0.09 eV; always guessing the measured median gives 34%), too strong in 6 of 14, with the right sign in 10 of 11 changes over 0.1 eV. Lone atoms' binding, nearly all on metals, had a median error of 26% (0.53 eV; always guessing the measured median gives 15%), too strong in 21 of 26, with the right sign in 48 of 62 changes over 0.1 eV. Whether the flat cluster of six is the lower gave the observed wetting in 50 of 59 pairs, and wrongly said 'wets' in 9 and 'does not wet' in 0, while guessing that metals alone are wetted gets 50. No nitride, silica or passivated face was among these. A search of twice the effort from another seed, on 25 random pairs of this sort, ended over 0.1 eV lower for 8 of 129 structures and as much higher for 1 (by at most 1.2 eV, or 11% of that one's binding against free atoms). It found 6 forms that the first hadn't, and missed 3. With a denser mesh (and a metal one layer thicker) or a wider sheet, the binding per atom of 12 clusters of four against free atoms moved by at most 0.09 eV (2%). Heaped less flat moved by at most 0.11 eV (10% of its mean size), but for one case whose new search missed the lowest heap, by 2.0 eV.", "doubts": ["Some of these results are doubtful; see the notes after them."], "energies_eV": {"binding per atom, against lone adatoms": {"r²SCAN+rVV10": 0.24, "RPBE": 0.2, "PBEsol": 0.28}, "binding of the last atom, against a lone adatom": {"r²SCAN+rVV10": 0.39, "RPBE": 0.33, "PBEsol": 0.45}, "binding per atom, against free atoms": {"r²SCAN+rVV10": 4.57, "RPBE": 3.79, "PBEsol": 4.62}}, "agreement_on_the_sign": {"binding per atom, against lone adatoms": "all 3 methods agree"}, "forms_not_found": {"heaped": "Of the heaped structures that r²SCAN+rVV10 followed, 1 became flat."}, "structures_in_r²SCAN+rVV10": {"surface_cell_ang": [[11.41, -8.07], [7.61, 10.76]], "flat": {"shape": "planar", "raised_atoms": 0, "distances_between_neighbours_ang": [2.96, 2.96, 3.43], "each_atom's_nearest_in_the_slab_ang": ["Ta 2.87, Ta 2.92, Ta 3.20", "Ta 2.87, Ta 2.92, Ta 3.20", "Ta 2.92, Ta 2.92, Ta 3.11"], "heights_over_the_clean_slab's_highest_atom_but_H_ang": [2.37, 2.37, 2.36], "largest_move_of_a_slab_atom_but_H_ang": 0.09, "bader_charge_e": -0.79, "atoms'_Hirshfeld_moments_muB": [0.0, 0.0, 0.0], "moment_of_the_cell_muB": 0.0, "work_function_eV": 4.94, "binding_within_the_cluster_lifted_off_and_frozen_eV": 5.14, "binding_of_that_frozen_cluster_to_the_slab_eV": 8.58, "distance_to_its_periodic_image_ang": 9.7, "atoms_from_its_middle_ang": ["Sn -1.65 -0.93 0.00", "Sn 0.33 1.86 0.00", "Sn 1.32 -0.93 -0.01"], "nearest_slab_atoms_ang": ["Ta 1.13 3.32 -2.34", "Ta -2.75 -2.17 -2.34", "Ta -0.79 0.56 -2.36", "Ta 0.11 -2.20 -2.35", "Ta 2.11 0.63 -2.35", "Ta 3.02 -2.14 -2.31"]}}, "lone_adatom": {"binding_against_the_free_atom_eV": {"r²SCAN+rVV10": 4.33, "RPBE": 3.59, "PBEsol": 4.35}, "in_r²SCAN+rVV10": {"each_atom's_nearest_in_the_slab_ang": ["Ta 2.80, Ta 2.80, Ta 3.15, Ta 3.15"], "heights_over_the_clean_slab's_highest_atom_but_H_ang": [2.19], "largest_move_of_a_slab_atom_but_H_ang": 0.1, "bader_charge_e": -0.36, "atoms'_Hirshfeld_moments_muB": [0.0], "moment_of_the_cell_muB": 0.0, "work_function_eV": 4.95}}, "free_atom's_unpaired_electrons": {"r²SCAN+rVV10": 2.0, "RPBE": 2.0, "PBEsol": 2.0}, "clean_slab_in_r²SCAN+rVV10": {"work_function_eV": 4.99}, "other_runs": "Those of the lone adatom, the clean slab and the other references are in this pair's record of two atoms, and each smaller cluster's in its own.", "notes_on_the_results": {"doubts": ["The program questioned the state or energy of the free atom in PBEsol (fractionally_occupied_shell)."]}, "run_times": ["search for a cluster's structures on the learned potential PET-MAD-S v1.6.0 (99 atoms): 295 s on 8 vCPUs (AMD EPYC).", "search for a cluster's structures on the learned potential PET-OMat-S v1.0.0 (99 atoms): 360 s on 8 vCPUs (AMD EPYC).", "r²SCAN+rVV10 points of a first look at a cluster (first steps chosen on PET-MAD-S v1.6.0, corrected to them), in the DFT code, 5 runs (99 atoms): 385 to 803 s each on 8 vCPUs (AMD EPYC 9755, Intel Xeon).", "r²SCAN+rVV10 points of a first look at a cluster (first steps chosen on PET-OMat-S v1.0.0, corrected to them), in the DFT code, 3 runs (99 atoms): 479 to 948 s each on 8 vCPUs (AMD EPYC 9755, Intel Xeon).", "r²SCAN+rVV10 points that relax a cluster (first steps chosen on PET-OMat-S v1.0.0, corrected to them), in the DFT code (99 atoms): 866 s on 8 vCPUs (AMD EPYC 9755).", "r²SCAN+rVV10 points that relax a cluster (first steps chosen on PET-MAD-S v1.6.0, corrected to them), in the DFT code (99 atoms): 3,529 s on 8 vCPUs (Intel Xeon).", "r²SCAN+rVV10 points that relax a cluster, with the search for lower states (first steps chosen on PET-OMat-S v1.0.0, corrected to them), in the DFT code, 2 runs (99 atoms): 1,998 to 2,077 s each on 32 vCPUs (AMD EPYC 9755).", "RPBE points that relax a cluster, with the search for lower states (first steps chosen on PET-OMat-S v1.0.0, corrected to them), in the DFT code (99 atoms): 765 s on 32 vCPUs (AMD EPYC 9755).", "PBEsol points that relax a cluster, with the search for lower states (first steps chosen on PET-OMat-S v1.0.0, corrected to them), in the DFT code (99 atoms): 873 s on 32 vCPUs (AMD EPYC 9755).", "r²SCAN+rVV10 single points of a cluster lifted off its slab, with the search for lower states, in the DFT code (3 atoms): 114 s on 8 vCPUs (Intel Xeon)."]}